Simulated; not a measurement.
{"formula": "Fr3Br2F", "space_group": "Cmcm", "property": "relaxed structure and formation energy", "method": {"name": "r²SCAN+rVV10", "program": "dft", "known_error": "On compounds with a large volume per atom in our tests, it missed measured formation enthalpies by 0.06 eV per atom and volumes by 1.7% on average."}, "notes": ["A learned potential took the relaxation's first steps, and DFT finished it. No distortion of lower symmetry was looked for, except any that an order of spins or orbitals brings, so the crystal may be unstable against one.", "The values with spin–orbit coupling rest on a further run, with no atom moved. All the others leave it out.", "The hull is built from a list of measured and predicted phases of these elements, in the same method. Most of those were relaxed by a learned potential and then loosely by DFT, which in a few left the potential's cell as it was.", "A label such as Fr1 counts that element's sites, in the structure's order.", "The formation energy is relative to bcc Fr (a calculated form, as the solid has never been made), solid Br₂ and F₂ molecules.", "Our list of phases has no other structure of this formula, so none was compared.", "Nearly all the compounds of Fr from which the hull is built are copies of like elements' compounds, so a missing competing phase is likelier than usual.", "Francium has no stable isotope, so this crystal is radioactive.", "The gap of a halide in r²SCAN+rVV10 is typically 25 to 35% too narrow, by our tests.", "With spin–orbit coupling a gap in r²SCAN+rVV10 is usually too narrow, so it needn't be nearer the real one than the gap without."], "structure": {"cell": {"a": 4.645, "b": 25.564, "c": 8.347}, "sites": [["Fr", "4c", 0, 0.2181, 0.25], ["Fr", "8f", 0, 0.4177, 0.0102], ["Br", "4c", 0, 0.0064, 0.25], ["Br", "4c", 0, 0.831, 0.25], ["F", "4c", 0, 0.6539, 0.25]], "relaxed_in": "r²SCAN+rVV10", "before_relaxation": {"source": "a guess, made by putting other elements into another crystal's structure, with its cell estimated from like compounds, by learned potentials and a fit to DFT's volumes", "space_group": "Cmcm", "cell": {"a": 4.74, "b": 25.973, "c": 8.548}, "sites": [["Fr", "4c", 0, 0.2162, 0.25], ["Fr", "8f", 0, 0.417, 0.0109], ["Br", "4c", 0, 0.0066, 0.25], ["Br", "4c", 0, 0.8293, 0.25], ["F", "4c", 0, 0.6528, 0.25]]}}, "values": {"formation_energy_eV_per_atom": -2.218, "energy_above_hull_meV_per_atom": 54, "band_gap_eV": 3.9, "gap_is_direct": true, "least_direct_gap_eV": 3.9, "density_g_per_cm3": 5.68, "volume_Å3_per_atom": 41.3, "magnetic_order": "none", "formation_energy_with_spin_orbit_eV_per_atom": -2.22, "band_gap_with_spin_orbit_eV": 3.78, "least_direct_gap_with_spin_orbit_eV": 3.78, "dimensions_of_bonding": 3, "is_polar": false, "nearest_neighbours_Å": {"Fr–F": 2.84, "Fr–Br": 3.71}, "neighbours": {"Fr1": "2 F at 2.84 Å (110° apart) and 4 Br (2 at 3.71 and 2 at 4.36 Å)", "Fr2": "1 F at 2.84 Å and 6 Br (2 at 3.73, 2 at 3.78 and 2 at 3.81 Å)", "Br1": "8 Fr (4 at 3.73 and 4 at 3.81 Å)", "Br2": "8 Fr (2 at 3.71, 4 at 3.78 and 2 at 4.36 Å)", "F": "4 Fr at 2.84 Å"}, "lowest_mixture_of_other_formulas": [{"formula": "FrBr", "space_group": "Pm-3m", "share_of_atoms": 0.667, "formation_energy_eV_per_atom": -1.992, "structure_is_by_analogy": true}, {"formula": "FrF", "space_group": "Fm-3m", "share_of_atoms": 0.333, "formation_energy_eV_per_atom": -2.829, "structure_is_by_analogy": true}], "energy_above_that_mixture_meV_per_atom": 54}, "notes_on_the_results": {"notes": ["The relaxed crystal is itself among the listed phases, one built by analogy with a form of Cs₃Br₂F.", "No moments survive from a start with parallel spins.", "The band gap is direct, at Γ. The valence bands are as high at the zone-boundary point k = (0, 1, 0), to within 0.01 eV. Here k is in the reciprocal axes of the conventional cell."]}, "run_times": {"relaxation_and_ground_state": ["The learned potential PET-MAD, first guess at the structure, which DFT may not use (12 atoms): 15 s on 4 vCPUs (AMD EPYC).", "r²SCAN+rVV10 single point, 2 runs (12 atoms, 20 k-points): 99 s and 3.5 min (spin-polarised) on 4 vCPUs (Intel Xeon).", "r²SCAN+rVV10 relaxation, 2 runs (12 atoms): 17 s (135 k-points, 2 steps) and 1.7 min (20 k-points, 8 steps) on 16 vCPUs.", "r²SCAN+rVV10 single point with band energies (12 atoms, 20 k-points, bands at 65 k-points): 32 s on 16 vCPUs (Intel Xeon).", "r²SCAN+rVV10 single point with band energies (12 atoms, 20 k-points, bands at 20 k-points): 2.1 min on 4 vCPUs (Intel Xeon).", "r²SCAN+rVV10+SOC single point with band energies, 2 runs (12 atoms, 20 k-points): 1.8 min (bands at 11 k-points) and 11 min (with a search for the band edges over many further k-points) on 16 vCPUs (Intel Xeon).", "Together these used 4.6 vCPU-hours."]}}